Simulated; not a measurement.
{"property": "local vibrational modes of a defect", "host": "Hf₀.₅Zr₀.₅O₂ in hafnia's polar orthorhombic form, with Hf and Zr in alternate (001) planes", "formula": "HfZrO4", "defect": "Ga on a site of Hf paired with N on a site of O", "symbol": "Ga_Hf–N_O", "charge": "+1", "space_group_of_the_host": "Pc", "series": ["Local modes of N on a site of O paired with another defect, in Hf₀.₅Zr₀.₅O₂ in hafnia's polar orthorhombic form, with Hf and Zr in alternate (001) planes", "Local modes of Ga_Hf–N_O in Hf₀.₅Zr₀.₅O₂ in hafnia's polar orthorhombic form, with Hf and Zr in alternate (001) planes, by charge", "Local modes of Ga_Hf–N_O(+1) across hosts"], "method": "Every value is calculated by DFT, and not measured, in the plane-wave PAW program VASP 6.6.1, and is in the meta-GGA r²SCAN unless it's under another method's name. The cell has 96 sites, on the lattice of r²SCAN in our DFT code, with one mean-value k-point, a cutoff of 500 eV and the PAW files Ga_d_GW, Hf_sv_GW, N_GW_new, O_GW_new and Zr_sv_GW. Its charge has a uniform background, and its forces no correction for that. Each run began with a rough one in PBEsol, from neutral atoms, whose mismatch in charge can set off a BRMIX warning there. The form and spin that it starts from were the lowest at this charge in HSE06, in a search of many sites, shapes and spins in our DFT code, on an earlier build, in which this charge is stable for some Fermi levels. That leaves out states whose carrier spreads into the host's bands. Such a search misses a lower form in about 4% of cases. r²SCAN relaxed that start, and moved the light atom (N#1) by ±0.02 Å along three axes. The other force constants began as the perfect supercell's in r²SCAN, with guessed springs for new bonds. Those that a local mode needs were then calculated, by further moves along it, until at least 95% of it lay along calculated moves. That analysis is by our own code. To compare methods, the screened hybrid HSE06 and the GGAs PBEsol and RPBE were each set to relax the defect in that cell, and to move it there along the highest of those modes, up to three (only the highest of a degenerate set), allowing for a small change in their shape. All keep that one lattice. Each method's own would change its values. There is no dispersion term, spin–orbit coupling, temperature or zero-point expansion of the lattice.", "lab_check": "For modes of heavier atoms, r²SCAN passed a check against 45 measured lines in semiconductors, with none in an oxide. It found no mode for one. Its harmonic values of the rest were 2.0% off on average and 9% at worst, and its changes between defects in one host were 8% off, with the right sign in 269 of the 270 that were over 3%. HSE06 was about 2% off, and PBEsol and RPBE 3 to 4% too low. Over both H and heavier atoms, 45 isotope shifts were 4.6% off. Most of the measured lines were read in abstracts, reviews and tables, and no mode in a gap of the host's bands was among them.", "known_error": "In 95 defects in oxides, nitrides and other crystals with wide gaps, a cell of about twice this size changed local modes by 0.5% on average and 2.6% at most, but for one that relaxed otherwise. A 2×2×2 k-mesh changed those of about 120 defects by 0.2% on average and 3% at most. Harder PAW files at 950 eV changed 115 defects' modes by 0.5% on average and 7% at most. Moving every atom changed three defects' by at most 0.2%. A mode near a band's edge can count as local in one cell and not in another, and one can be missed if it's weakly localised, above all in a gap, or if it lies mostly on a displaced neighbour. Under 1,000 cm⁻¹ HSE06's values, which come from its forces, are now and then rough. ", "definitions": "A local mode here lies outside the perfect crystal's phonon bands (over 1% above their top, or in a gap and 2.5% clear of them), and has at least 30% of its kinetic energy on the light atoms and their neighbours. The defect's other atoms may have modes of their own, which are given apart, and only where they were calculated and lie over 2% above the bands. The point group is that of the atoms within about 3 Å of the defect, to 0.05 Å. Modes that it makes degenerate are given as one, at their mean, since the cell's shape and its k-points can split them, and can lower the point group too. Wavenumbers are harmonic unless they're called anharmonic, and are for each element's commonest isotope. Whether a mode shows in infrared absorption or Raman scattering isn't calculated. A light atom's force constants and own wavenumbers are with every other atom held, along its three principal axes, and aren't lines of a spectrum. Its quartiles are those of the wavenumbers among which its kinetic energy along that axis is shared once all atoms move. Inside the host's bands these are rough, since they rest mostly on the perfect crystal's force constants, and are no sharp lines. A small v is a vacancy.", "structure_in_r²SCAN": {"shape": "One N lies between the sites, with 1 O at 1.39 Å, 1 Ga at 1.92 Å and 1 Zr at 2.40 Å. One Ga lies 0.46 Å from a 7-fold site of Hf, with 4 O at 1.87 to 2.12 Å and 1 N at 1.92 Å. A 3-fold site of O is empty, 1.18 Å from the N and 2.41 Å from the Ga. Those two atoms are 1.92 Å apart.", "point_group": "C1", "atoms_Å": {"N#1": "0.000 0.000 0.000", "O#2": "1.389 -0.042 -0.051", "Ga#3": "-0.293 -1.698 0.856", "Zr#4": "-0.440 1.460 -1.856"}, "largest_force_left_eV/Å": 0.008}, "electrons_in_r²SCAN": {"net_spin_μB": 1, "moments_in_the_atoms'_spheres_μB": {"N#1": 0.61, "O#2": 0.1}, "least_gap_within_one_spin_at_the_k_point_eV": 2.27, "energies_of_other_net_spins_above_it_unrelaxed_eV": {"3 μB": 4.42}}, "top_of_the_host's_phonon_bands_in_r²SCAN": "784 cm⁻¹, from the force constants of a perfect cell of 144 sites. Those lack the long-range field of the longest longitudinal optical waves, which may lie higher, or in a gap. Without that field a gap among the optical bands can also close, and a mode in it then isn't listed.", "local_modes": [{"r²SCAN_wavenumber_cm⁻¹": 996, "degeneracy": 1, "lies": "27% above the host's phonon bands", "motion": "It mainly stretches O#2–N#1.", "shares_of_its_kinetic_energy": {"N#1": 0.5, "O#2": 0.49}, "moves_for_a_longest_of_1": {"N#1": "-0.99 -0.08 0.08", "O#2": "0.92 0.10 -0.02"}, "changes_of_bonds_with_those_moves": {"N#1–O#2": 1.91, "N#1–Ga#3": -0.27}, "isotopes_in_r²SCAN": [{"change": "¹⁵N in place of ¹⁴N at N#1", "wavenumber_cm⁻¹": 979, "shift_cm⁻¹": -16.6}, {"change": "¹⁸O in place of ¹⁶O at O#2", "wavenumber_cm⁻¹": 968, "shift_cm⁻¹": -27.4}], "by_method_cm⁻¹": {"r²SCAN": 996, "HSE06": 1074, "PBEsol": 1015, "RPBE": 981}, "methods'_range_as_%_of_their_mean": 9.2}], "light_atoms_in_r²SCAN": [{"atom": "N#1", "neighbours_Å": {"O#2": 1.39, "Ga#3": 1.924, "Zr#4": 2.403}, "principal_axes": [{"axis": "-0.97 -0.22 0.15", "force_constant_eV/Å²": 28.5, "own_wavenumber_cm⁻¹": 745, "quartiles_cm⁻¹": [290, 680, 1000]}, {"axis": "-0.26 0.87 -0.41", "force_constant_eV/Å²": 19.7, "own_wavenumber_cm⁻¹": 619, "quartiles_cm⁻¹": [620, 660, 680]}, {"axis": "0.04 0.43 0.90", "force_constant_eV/Å²": 6.66, "own_wavenumber_cm⁻¹": 360, "quartiles_cm⁻¹": [300, 360, 410]}]}], "bonds_by_method_Å": {"N#1–O#2": {"r²SCAN": 1.39, "HSE06": 1.37, "PBEsol": 1.377, "RPBE": 1.394}}, "host_crystal": {"primitive_cell_Å": ["0.0000 5.0511 0.0000", "-0.0077 0.0000 5.0781", "5.2654 0.0000 -0.0080"], "supercell_matrices": {"96 sites": [[0, 0, 2], [1, 2, 0], [-2, 0, 1]]}}, "run_times": ["r²SCAN relaxation, force constants and local modes, in VASP, in the small cell (96 atoms): 5,646 s on 16 vCPUs (AMD EPYC).", "HSE06 relaxation and displacements, in VASP, in the small cell (96 atoms): 11,289 s on 32 vCPUs (Intel Xeon).", "PBEsol relaxation and displacements, in VASP, in the small cell (96 atoms): 1,408 s on 16 vCPUs (Intel Xeon).", "RPBE relaxation and displacements, in VASP, in the small cell (96 atoms): 5,297 s on 16 vCPUs (AMD EPYC).", "r²SCAN single point at another spin, in VASP, in the small cell (96 atoms): 504 s on 16 vCPUs (AMD EPYC)."]}